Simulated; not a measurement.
{"film": "amorphous In–Zn oxide (In:Zn = 1:1)", "defect": "an oxygen vacancy", "series": "Oxygen vacancies in amorphous In–Zn oxide (In:Zn = 1:1), from site to site", "method": "Plane-wave PAW DFT in our DFT code, at the one k-point (¼, ¼, ¼) and at the film's own fixed lattice. r²SCAN found the structures, with the middle of a smooth cutoff at 330 eV in the searches and then at 540 eV. HSE06, DD-PBE0 and HISS are single points at those structures, at 510 eV. DD-PBE0 has 1/ε∞ = 0.248 of exact exchange, by the film's calculated ε∞, and HISS is a double range-separated hybrid. An even number of electrons was relaxed without spin, and then tested for a lower magnetic state in r²SCAN, but in the hybrids only at saddles with a narrow gap. \"HSE06, relaxed\" is no single point, but has each structure converged again in HSE06. At each charge DFT relaxed starting structures about the site, and for a full shell that stayed there a learned potential proposed more. The lowest form at the site was taken, which needn't be the lowest in the cell. Where hops were searched, it then settled, step by step, into any lower minimum that it reaches with its electrons kept, either over less than 0.2 eV or, if that minimum is no hop away, by a way no higher than its lowest hop. Values are for the settled form unless they say otherwise. A vacancy lies at that O site of the perfect film which is left over when all O are matched to those by the least movement, so it can move while trapped electrons stay on some of the same metals. An ionised one often settles at another site, and its main level then includes that move. Annealing, which wasn't done, would let an ionised one find lower sites and the glass close up further about it, and so raise its levels. A hop moves an O or H by over 1.5 Å to another site, or changes what an H is bonded to. It keeps any trapped electrons at every minimum and saddle on its way, and in r²SCAN has a barrier back of at least 0.15 eV. Its barrier is r²SCAN's highest saddle over the start, with no zero-point energy or correction for images. Where it has several, those within 0.1 eV of that one were tested too, and some lower ones, as where its prefactor is large. Its rate adds the waiting time over any of them that lengthens the wait by a quarter or more in some method. An untested one may still be the slowest. A rate is along that one way, and counts no time in any minimum but the start. A hop's end may fall further. A single hop may be undone, so these aren't the activation energies of diffusion. Climbing-image nudged elastic bands (NEBs) ran towards the likeliest neighbouring minima. A saddle was sought at each hump, and any that converged was relaxed down both sides, until saddles, or NEBs with no hump, joined the two ends, or a few rounds had run. The lowest hops found are given, with each sort of end in turn. Rates are from harmonic transition-state theory with quantum modes and no thermal expansion, times Skodje and Truhlar's tunnelling factor for a parabolic barrier. A prefactor is one saddle's rate divided by exp(−barrier/kT), so it includes the zero-point energy, which the barrier leaves out. Every method's rate has r²SCAN's prefactor, in which any other mode within 15 cm⁻¹ of zero counts as 15. The modes are the whole cell's, at the lower cutoff. Structures and charges are r²SCAN's. In, Ga and Zn count as bonded to O within 2.65, 2.35 and 2.5 Å, and to H within 2.45, 2.2 and 2.25. A bond to O is broken or made if it passes that by 0.15 Å on both sides. Coordinates are in Å from the O, the vacant site, the H or the middle of two H.", "film's_making": "The film is modelled by 7 cubic, periodic and stoichiometric cells of 162 atoms, with no surface and no hydrogen of their own. A learned potential cooled each from a melt, at 10 K/ps from 1,900 to 700 K, at no pressure. 5 more of this film's cells were dropped for beginning to crystallise. r²SCAN relaxed the cells to zero pressure, though a cube keeps a shear stress of about 1 GPa, and aged them: it put a vacancy (neutral, and +2) or a proton at each O, or a hydride beside each metal atom, relaxed, undid that and relaxed again, and kept any form that was over 0.04 eV lower with no O–O or metal–metal bond. A wider search can still find lower ones. A sputtered or ALD film isn't made so, and its structure may differ.", "known_errors": "At 34 sites r²SCAN's search was repeated with twice the effort and another seed. Of their 50 lowest barriers, 37 stayed within 0.05 eV. The rest moved by a median of 24%, and three several-fold, mostly as the defect began in another form. At the full cutoff and with opposite finite differences, 12 hops' r²SCAN prefactors moved by 0.08 of a decade (root mean square; 20%), but the harmonic approximation itself wasn't tested. Converged again in cells eight times as large, in r²SCAN at the lower cutoff, 61 barriers moved by 0.10 eV (root mean square; 12% of their mean), and most where the defect rearranges the film widely. Nine more had saddles whose filled level lay over r²SCAN's conduction edge or within 0.3 eV of it, and at least four of those ionised. Even with their electrons kept at the defect, the nine fell by 25% on average (17% in HSE06 at those structures), and two by over 75%. At the same structures, 31 r²SCAN barriers differed in VASP by 0.05 eV (root mean square; 6%). Against the RPA at the same structures, 36 barriers of defects with H were on average 12% lower in r²SCAN, and 7 to 8% in HSE06 and DD-PBE0, while HISS's scattered by 12%. For 24 of bare vacancies, the root mean square difference was 5% in HSE06 and DD-PBE0, 10% in r²SCAN and 14% in HISS. ", "lab_check": "We found no measured barrier or rate that is known to be this defect's, so these values are unchecked. Models of films' anneals and transistors' drift that were built on like calculations have missed their tests against measurements.", "cell": {"atoms": "In36 Zn36 O90", "side_Å": 12.68, "film's_density_g/cm³": 6.32}, "site": "cell 3, site 90 (InZn3), an O that was chosen at random, apart from its cell's others", "charges": [{"charge": "+2", "start": {"vacant_O_site_in_the_perfect_film,_which_isn't_the_chosen_one": {"its_metals_(and_how_many_O_each_has)": "In at 2.11 Å (5 O), In at 2.21 Å (5 O), In at 2.28 Å (6 O), In at 2.32 Å (5 O)", "Bader_charge_e": -1.3, "electron's_potential_energy_over_the_mean_at_O_eV": 0.14}}, "search": "19 relaxations at neighbouring places, 38 NEBs and 31 saddles, after pooling with another search in this cell", "hops": [{"hop": "the vacancy moves", "saddles_on_the_way": 3, "at_the_highest": "a rearrangement on the way", "film's_change": {"furthest_move": "O by 1.86 Å", "move_over_0.5_Å": "9 O, 3 Zn and 1 In", "bonds_broken": "7 In–O and 7 Zn–O", "bonds_made": "4 In–O and 6 Zn–O"}, "saddle": {"its_unstable_mode_moves_most": "O", "moving_O's_metals": "Zn at 1.87 Å (4 O), Zn at 1.87 Å (4 O), Zn at 1.88 Å (4 O)", "atoms_within_3.5_Å_of_the_moving_O_xyz": "O 0.00 0.00 0.00; Zn -0.48 -1.20 -1.35; Zn 1.64 -0.19 0.86; Zn -1.47 1.16 0.18; Zn -1.45 -0.87 2.18; O -1.75 0.97 2.13; O -1.67 -2.51 -0.55; O 1.62 1.40 2.19; O 1.24 -2.03 -1.94; O -0.86 3.02 0.26; O 3.16 -0.06 -0.49; O -3.15 0.48 -0.50; O 2.16 -1.55 2.15; O -1.18 -0.62 -3.16; O 1.03 1.17 -3.06; O -0.65 -2.62 2.17", "imaginary_wavenumber_cm⁻¹": 109}, "end": {"metals_about_the_emptied_site": "In2Zn"}, "barrier_eV": {"r²SCAN": 0.53, "HSE06": 0.6, "DD-PBE0": 0.6, "HISS": 0.6, "HSE06, relaxed": 0.6}, "barrier's_range_across_methods": {"eV": 0.07, "percent_of_their_mean": 12}, "zero-point_change_eV": -0.02, "rates": {"100 °C": {"prefactor_THz": 170.0, "log10_of_the_rate_per_second": {"r²SCAN": 7.0, "HSE06": 6.1, "DD-PBE0": 6.1, "HISS": 6.1, "HSE06, relaxed": 6.1}, "range_in_decades": 0.9}, "250 °C": {"prefactor_THz": 180.0, "log10_of_the_rate_per_second": {"r²SCAN": 9.1, "HSE06": 8.4, "DD-PBE0": 8.5, "HISS": 8.5, "HSE06, relaxed": 8.5}, "range_in_decades": 0.7}, "400 °C": {"prefactor_THz": 180.0, "log10_of_the_rate_per_second": {"r²SCAN": 10.3, "HSE06": 9.7, "DD-PBE0": 9.8, "HISS": 9.8, "HSE06, relaxed": 9.8}, "range_in_decades": 0.5}}, "notes": ["At the end, relaxing in HSE06 led to another structure, with a move of 0.7 Å, so that has no value."]}, {"hop": "the vacancy moves", "saddles_on_the_way": 4, "at_the_highest": "a rearrangement on the way", "film's_change": {"furthest_move": "O by 3.33 Å", "move_over_0.5_Å": "11 O, 6 Zn and 2 In", "bonds_broken": "5 In–O and 9 Zn–O", "bonds_made": "8 In–O and 8 Zn–O"}, "saddle": {"its_unstable_mode_moves_most": "O", "moving_O's_metals": "Zn at 1.86 Å (3 O), Zn at 1.98 Å (4 O), In at 2.25 Å (6 O)", "atoms_within_3.5_Å_of_the_moving_O_xyz": "O 0.00 0.00 0.00; Zn -1.69 -0.22 0.75; Zn -0.61 1.00 -1.61; In 1.62 -1.52 -0.33; Zn 1.62 1.44 1.27; O 2.57 0.45 0.00; O -1.41 -0.40 2.64; O 1.62 -0.87 -2.49; Zn 0.58 -0.84 2.94; O -1.72 -0.44 -2.57; O 1.40 -2.26 1.71; O 0.87 2.26 -2.03; O -3.42 -0.19 0.03", "imaginary_wavenumber_cm⁻¹": 71}, "end": {"metals_about_the_emptied_site": "InZn3"}, "end_over_the_start_eV": {"r²SCAN": 0.77, "HSE06": 0.93, "DD-PBE0": 0.93, "HISS": 1.15, "HSE06, relaxed": 0.92}, "barrier_eV": {"r²SCAN": 1.17, "HSE06": 1.31, "DD-PBE0": 1.31, "HISS": 1.51, "HSE06, relaxed": 1.3}, "barrier's_range_across_methods": {"eV": 0.33, "percent_of_their_mean": 25}, "zero-point_change_eV": -0.02, "rates": {"100 °C": {"prefactor_THz": 10.0, "log10_of_the_rate_per_second": {"r²SCAN": -2.9, "HSE06": -4.6, "DD-PBE0": -4.7, "HISS": -7.4, "HSE06, relaxed": -4.6}, "range_in_decades": 4.5}, "250 °C": {"prefactor_THz": 9.2, "log10_of_the_rate_per_second": {"r²SCAN": 1.7, "HSE06": 0.4, "DD-PBE0": 0.4, "HISS": -1.6, "HSE06, relaxed": 0.4}, "range_in_decades": 3.2}, "400 °C": {"prefactor_THz": 8.9, "log10_of_the_rate_per_second": {"r²SCAN": 4.2, "HSE06": 3.2, "DD-PBE0": 3.2, "HISS": 1.7, "HSE06, relaxed": 3.2}, "range_in_decades": 2.5}}}, {"hop": "the vacancy moves", "saddles_on_the_way": 6, "at_the_highest": "a rearrangement on the way", "film's_change": {"furthest_move": "O by 3.43 Å", "move_over_0.5_Å": "13 O, 4 Zn and 1 In", "bonds_broken": "8 In–O and 12 Zn–O", "bonds_made": "8 In–O and 10 Zn–O"}, "saddle": {"its_unstable_mode_moves_most": "O", "moving_O's_metals": "Zn at 1.89 Å (4 O), Zn at 1.95 Å (4 O), In at 2.56 Å (6 O)", "atoms_within_3.5_Å_of_the_moving_O_xyz": "O 0.00 0.00 0.00; Zn -1.20 1.34 -0.56; Zn 1.22 0.55 1.42; O 2.24 -1.00 0.45; In 0.69 -2.36 0.73; Zn -2.18 -0.24 1.53; In 2.26 -0.22 -1.58; O -1.29 -2.16 1.42; O 0.01 2.89 -0.73; O -0.34 -2.74 -1.23; O -2.37 1.64 1.15; In -2.23 -2.31 -0.45; O 1.17 -0.48 3.07", "imaginary_wavenumber_cm⁻¹": 155}, "end": {"metals_about_the_emptied_site": "In3Zn"}, "end_over_the_start_eV": {"r²SCAN": 1.2, "HSE06": 1.27, "DD-PBE0": 1.27, "HISS": 1.32, "HSE06, relaxed": 1.26}, "barrier_eV": {"r²SCAN": 1.42, "HSE06": 1.56, "DD-PBE0": 1.57, "HISS": 1.71, "HSE06, relaxed": 1.56}, "barrier's_range_across_methods": {"eV": 0.28, "percent_of_their_mean": 18}, "zero-point_change_eV": 0.02, "rates": {"100 °C": {"prefactor_THz": 0.66, "log10_of_the_rate_per_second": {"r²SCAN": -7.4, "HSE06": -9.3, "DD-PBE0": -9.3, "HISS": -11.2, "HSE06, relaxed": -9.2}, "range_in_decades": 3.8}, "250 °C": {"prefactor_THz": 0.69, "log10_of_the_rate_per_second": {"r²SCAN": -1.9, "HSE06": -3.2, "DD-PBE0": -3.2, "HISS": -4.6, "HSE06, relaxed": -3.2}, "range_in_decades": 2.7}, "400 °C": {"prefactor_THz": 0.7, "log10_of_the_rate_per_second": {"r²SCAN": 1.2, "HSE06": 0.2, "DD-PBE0": 0.1, "HISS": -0.9, "HSE06, relaxed": 0.2}, "range_in_decades": 2.1}}}, {"hop": "the vacancy moves", "saddles_on_the_way": 4, "film's_change": {"furthest_move": "O by 2.73 Å", "move_over_0.5_Å": "9 O, 4 Zn and 1 In", "bonds_broken": "6 In–O and 5 Zn–O", "bonds_made": "7 In–O and 4 Zn–O"}, "saddle": {"its_unstable_mode_moves_most": "O", "moving_O's_metals": "In at 2.02 Å (5 O), In at 2.06 Å (5 O), In at 2.18 Å (5 O)", "atoms_within_3.5_Å_of_the_moving_O_xyz": "O 0.00 0.00 0.00; In 1.62 -1.07 0.56; In -1.52 -0.14 -1.38; In -0.04 2.08 0.66; O -1.02 1.99 -1.56; O 0.69 1.25 2.41; O 2.70 1.28 0.10; O -1.21 -2.19 -1.73; O -2.08 2.18 1.08; O 1.03 -3.08 0.25; In 2.42 1.19 -1.93; Zn -3.02 0.21 1.37; O 1.91 -0.86 -2.65", "imaginary_wavenumber_cm⁻¹": 68}, "end": {"metals_about_the_emptied_site": "In3Zn"}, "end_over_the_start_eV": {"r²SCAN": 1.5, "HSE06": 1.62, "DD-PBE0": 1.62, "HISS": 1.8, "HSE06, relaxed": 1.61}, "barrier_eV": {"r²SCAN": 1.77, "HSE06": 1.85, "DD-PBE0": 1.86, "HISS": 2.01, "HSE06, relaxed": 1.81}, "barrier's_range_across_methods": {"eV": 0.24, "percent_of_their_mean": 13}, "zero-point_change_eV": -0.03, "rates": {"100 °C": {"prefactor_THz": 160.0, "log10_of_the_rate_per_second": {"r²SCAN": -9.7, "HSE06": -10.8, "DD-PBE0": -10.9, "HISS": -13.0, "HSE06, relaxed": -10.2}, "range_in_decades": 3.2}, "250 °C": {"prefactor_THz": 150.0, "log10_of_the_rate_per_second": {"r²SCAN": -2.9, "HSE06": -3.7, "DD-PBE0": -3.7, "HISS": -5.2, "HSE06, relaxed": -3.2}, "range_in_decades": 2.3}, "400 °C": {"prefactor_THz": 150.0, "log10_of_the_rate_per_second": {"r²SCAN": 0.9, "HSE06": 0.3, "DD-PBE0": 0.3, "HISS": -0.9, "HSE06, relaxed": 0.6}, "range_in_decades": 1.8}}}]}, {"charge": "0", "start": {"vacant_O_site_in_the_perfect_film": {"its_metals_(and_how_many_O_each_has)": "Zn at 1.98 Å (4 O), Zn at 2.00 Å (4 O), In at 2.14 Å (6 O), Zn at 2.16 Å (4 O)", "Bader_charge_e": -1.27, "electron's_potential_energy_over_the_mean_at_O_eV": 0.15}, "trapped_electrons": {"of_the_highest_filled_level": "In with 4 O has 23% (and gains 0.77 e), Zn with 3 O has 13% (and gains 0.28 e)", "closest_of_those_metals": "In–Zn at 2.82 Å, against 3.68 in the perfect film"}}, "search": "14 relaxations at neighbouring places, 10 NEBs and 11 saddles", "ionising": "It can give electrons to the conduction band. In r²SCAN the lowest such way found has its top 0.10 eV over the start. That is only an upper bound, and has no rate, since the band lies well over its true edge at this k-point.", "hops": "None with a converged saddle and its electrons trapped all the way was found within about 3.5 eV, which doesn't show that there is none."}], "note_on_the_runs": "A run of rough relaxations has up to four, with the time of all and the steps of the longest.", "run_times": ["rough r²SCAN relaxations of a search, in our DFT code, 11 runs (161 atoms): 70 to 543 s each on 8 vCPUs (AMD EPYC).", "rough r²SCAN bands, with their saddles and descents, in our DFT code, 48 runs (161 atoms): 110 to 1,664 s each on 8 vCPUs (AMD EPYC, AMD EPYC 9755, Intel Xeon).", "a rough r²SCAN saddle and its descents, in our DFT code, 5 runs (161 atoms): 199 to 720 s each on 4 vCPUs (AMD EPYC, AMD EPYC 9755).", "r²SCAN saddle search and single point, in our DFT code, 5 runs (161 atoms): 164 to 363 s each on 8 vCPUs (AMD EPYC, AMD EPYC 9755).", "single points in HSE06, DD-PBE0, HISS, with the search for lower states, in our DFT code, 3 runs (161 atoms): 35 to 54 s each on one H100.", "HSE06 saddle search and single point, in our DFT code, 2 runs (161 atoms): 25 to 27 s each on one H100.", "r²SCAN relaxation and single point, in our DFT code, 4 runs (161 atoms): 148 to 188 s each on 8 vCPUs (AMD EPYC).", "HSE06 relaxation and single point, in our DFT code (161 atoms): 22 s on one H100.", "the whole cell's rough r²SCAN force constants, by finite differences, in our DFT code, 3 runs (161 atoms): 161 to 203 s each on one H100.", "single points in HSE06, DD-PBE0, HISS, with the search for lower states, in our DFT code, 5 runs (161 atoms): 34 to 45 s each on one H200.", "HSE06 saddle search and single point, in our DFT code, 2 runs (161 atoms): 24 to 33 s each on one H200.", "HSE06 relaxation and single point, in our DFT code, 3 runs (161 atoms): 18 to 19 s each on one H200.", "the whole cell's rough r²SCAN force constants, by finite differences, in our DFT code, 2 runs (161 atoms): 154 to 167 s each on one H200."]}